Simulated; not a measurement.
{"series": "Thermal ALD from Ni(iPr-amd)2 and SiCl4 and then H2", "what_changes": "the film or its face", "about": "These values are gathered from the members' own records, and the series may have further members that aren't given here. A pair of members is compared in the methods that have both. The methods disagree on it if two put it in opposite orders, each by more than any stated margin, and it's otherwise too close to tell if one is within that margin. Signs are counted likewise. A percentage is null where the mean size is within the margin. Agreement between methods doesn't show that they're right.", "quantities": [{"quantity": "the lowest temperature at which the precursor by itself goes on depositing its metal, or a carbide, nitride, oxide or phosphide of it, in K", "methods_and_checks": ["Our own mean-field simulations of thermal ALD on one face of the film, every 25 °C from 50 to 650 °C, with rate constants from plane-wave DFT: rev-vdW-DF2's structures and vibrations, and each functional's single points. Doses are 10 Pa of the precursor for 2 s and 100 Pa of each co-reactant for 10 s. optB88-vdW is close kin to rev-vdW-DF2, and RPBE has no dispersion, which can give a molecule a false barrier to landing. The model has only the film's own surface and buries free carbon only where a quantity says so, so it can miss the decomposition that ends a real window. It assumes that by-products never return, so that an uphill cycle can run, that a dose of Si or B limits itself, and that just one layer of a compound film can react in a cycle, and mixes freely. It also assumes that H and a co-reactant's own species don't crowd the precursor's, though in DFT's layers they do. Many windows rest on that, so a note gives rev-vdW-DF2's value with shared crowding where it differs. Each cycle has its own list of steps, whose choice can change a carbon-bearing precursor's growth hundreds of times, and decide whether there is any. A full layer can jam, since a step's products need their whole size in it, which can give a false lack of growth. Growth can be very sensitive to those sizes: making one residue 7% smaller cut one cycle's a hundredfold, and giving fragments that differ only in H their own sizes, in place of one, moved some onsets by over 200 K, in several functionals alike. Growth counts as the film's where it's near its composition, the precursor doesn't go on depositing with its residues, and no one foreign solid stays favoured, with over one atom a nm² of its foreign elements on the face, through all the doses (in unlimited growth, the precursor's) of the last cycle, or of most of the last ones where they swing. One usually is after some dose, so a real film may be impure. Growth doesn't count as self-limited where a longer dose of the precursor, or of a co-reactant with Al or Zn, was found to raise the deposit steeply, to several layers. All four functionals put every checked deposition from a halide, a carbonyl or RuO4 too far uphill, by about half of its enthalpy's mean size, so a lack of growth, or etching, may be false even where they agree. This model missed our pass mark against published processes (70% of each outcome right, and temperatures within 50 K, better than guessing their median and 75% in order). So did an earlier version, whose cases guided its changes. It ran at its own doses, on flat faces, and is fitted to no case, but wasn't built blind to any. Growth counted, self-limited or not, at any temperature that the paper tried, unless one foreign solid stayed favoured. The figures are rev-vdW-DF2's. Its new cases are too few for a pass. Of 6 processes that grew the metal, it grew it in 3, but all of those are just old cases with one more dose. In 6 that grew an oxide or a nitride, it grew no metal, but nothing else either. For 7 precursors, its temperatures of decomposition were a mean 219 K from the published ones (42% of the absolute temperature; +162 K with its sign), or 120 K (23%; +40 K) if their carbon can become graphite, against 85 K for guessing their median. Many of the published ones are only upper bounds, and one is disputed. On the old cases, which are no test of the changes, it grew the metal in 19 of the 24 that did (RPBE in 4, and rev-vdW-DF2 in 2 if every adsorbate crowds every other), and wrongly in 3 of the 11 that didn't. It was off by 78 K (16%; +58 K) in 18 lowest reported temperatures of growth, against 47 K for guessing, and by 267 K (50%; +255 K) in 8 of decomposition, or 126 K (24%; +37 K) with graphite, against 86 K. Temperatures outside 50 to 650 °C count as those ends, and without graphite 9 of the 15 precursors didn't decompose below 650 °C. Most of the processes that grew the metal burn the ligands of Ru, Rh or Ir, and none confirms the model's growth from a chloride, or of a silicide or an aluminide. The model also missed our pass mark on published processes for Co, Cu, Ni, Pt, W and four nitrides, with no silicide or aluminide among them. They were listed beforehand, but the model was then changed after runs on closely related cycles, and a few weren't calculated. In rev-vdW-DF2 it grew the metal in 13 of 15 that did (7 if every adsorbate crowds every other, and 4 in RPBE), though two of those were only a Cu precursor's own decomposition. The count stayed at 13 until more of nitrogen's steps were added, which made it 14, but that came after these results had been seen, so the gain is no test. It grew the metal in just 2 of 12 more that had been set aside as poorer tests. It grew a conducting nitride in 2 of 10 that did, and only from 450 °C. Of 28 that gave an oxide, another nitride or nothing, it wrongly grew the conductor in 11 (4 with that crowding), and nothing in 14. With O₂ or O₃ as the only co-reactant, all 12 processes of Co, Cu, Ni and W really gave oxides, but it gave the metal in 7. It was off by a mean 122 K (23% of the absolute temperature; +89 K with its sign) in 11 lowest reported temperatures of growth, most of all on the nitrides, against 79 K for guessing their median. In 11 temperatures of decomposition, many only bounds and none on Cu or Ni, it was off by 264 K (51%; +264 K), or 135 K (26%; +84 K) with graphite, against 66 K. Those figures count as 650 °C the 2 that didn't grow below that, and the 7 that didn't decompose (1 with graphite)."], "members": [{"member": "NiSi(010)", "note": "No temperature can be given in optB88-vdW and RPBE. Any metal from the precursor by itself grows at this compound face's rates, though it would soon cover the face, so such growth may be false. As the precursor lands, a ligand already lets go of much of its hold on the metal, so its binding includes that, and its first barriers aren't those of the whole molecule. Whether a search finds such a form is partly chance, and can make similar precursors' binding differ by over 2 eV. The precursor's carbon has no sink in the model's main runs, so any that stays shuts the face, and limits the growth by assumption. A lack of deposition by the precursor alone, or a window's upper end, is therefore no sign that it's stable. In the other limit, if its carbon can also become graphite with no barrier, which may be too easy, the precursor alone still stops up to 650 °C in rev-vdW-DF2. Other residues, or fragments that don't reach bare C, can still shut the face, so that is no sign of stability either. Near or below the simulated amounts of Ni*, DFT's layers rebuild the face or react, so their saturation is unsure, and a real face may go on reacting.", "rev-vdW-DF2": 873.0, "r²SCAN+rVV10": 923.0}, {"member": "NiSi(111)", "note": "No temperature can be given in rev-vdW-DF2, r²SCAN+rVV10 and RPBE. Any metal from the precursor by itself grows at this compound face's rates, though it would soon cover the face, so such growth may be false. At 550 to 600 °C in optB88-vdW the deposit rises in step with the precursor's dose, though the precursor alone deposits almost nothing. That run has only the shared steps, and may crowd the precursor's own O, N or Si differently, so either result may be false. As the precursor lands, a ligand already lets go of much of its hold on the metal, so its binding includes that, and its first barriers aren't those of the whole molecule. Whether a search finds such a form is partly chance, and can make similar precursors' binding differ by over 2 eV. The precursor's carbon has no sink in the model's main runs, so any that stays shuts the face, and limits the growth by assumption. A lack of deposition by the precursor alone, or a window's upper end, is therefore no sign that it's stable. Only bare C atoms and chains become graphite, so any other fragments can jam the face, and delay that by over 100 K.", "optB88-vdW": 748.0}, {"member": "NiSi₂(111)", "note": "No temperature can be given in RPBE. With shared crowding, 773 K. Any metal from the precursor by itself grows at this compound face's rates, though it would soon cover the face, so such growth may be false. As the precursor lands, a ligand already lets go of much of its hold on the metal, so its binding includes that, and its first barriers aren't those of the whole molecule. Whether a search finds such a form is partly chance, and can make similar precursors' binding differ by over 2 eV. The precursor's carbon has no sink in the model's main runs, so any that stays shuts the face, and limits the growth by assumption. A lack of deposition by the precursor alone, or a window's upper end, is therefore no sign that it's stable. Only bare C atoms and chains become graphite, so any other fragments can jam the face, and delay that by over 100 K.", "r²SCAN+rVV10": 673.0}, {"member": "δ-Ni₂Si(100)", "note": "No temperature can be given in RPBE. Perhaps lower in optB88-vdW. With shared crowding, 323 K. Any metal from the precursor by itself grows at this compound face's rates, though it would soon cover the face, so such growth may be false. The precursor's carbon has no sink in the model's main runs, so any that stays shuts the face, and limits the growth by assumption. A lack of deposition by the precursor alone, or a window's upper end, is therefore no sign that it's stable. In the other limit, if its carbon can also become graphite with no barrier, which may be too easy, the precursor alone first goes on depositing at 200 °C in rev-vdW-DF2. Only bare C atoms and chains become graphite, so any other fragments can jam the face, and delay that by over 100 K.", "rev-vdW-DF2": 473.0, "r²SCAN+rVV10": 548.0, "optB88-vdW": 323.0}]}, {"quantity": "the lowest temperature at which one dose of the precursor by itself leaves a C atom a nm² in broken ligands, in K", "methods_and_checks": ["Our own mean-field simulations of thermal ALD on one face of the film, every 25 °C from 50 to 650 °C, with rate constants from plane-wave DFT: rev-vdW-DF2's structures and vibrations, and each functional's single points. Doses are 10 Pa of the precursor for 2 s and 100 Pa of each co-reactant for 10 s. optB88-vdW is close kin to rev-vdW-DF2, and RPBE has no dispersion, which can give a molecule a false barrier to landing. The model has only the film's own surface and buries free carbon only where a quantity says so, so it can miss the decomposition that ends a real window. It assumes that by-products never return, so that an uphill cycle can run, that a dose of Si or B limits itself, and that just one layer of a compound film can react in a cycle, and mixes freely. It also assumes that H and a co-reactant's own species don't crowd the precursor's, though in DFT's layers they do. Many windows rest on that, so a note gives rev-vdW-DF2's value with shared crowding where it differs. Each cycle has its own list of steps, whose choice can change a carbon-bearing precursor's growth hundreds of times, and decide whether there is any. A full layer can jam, since a step's products need their whole size in it, which can give a false lack of growth. Growth can be very sensitive to those sizes: making one residue 7% smaller cut one cycle's a hundredfold, and giving fragments that differ only in H their own sizes, in place of one, moved some onsets by over 200 K, in several functionals alike. Growth counts as the film's where it's near its composition, the precursor doesn't go on depositing with its residues, and no one foreign solid stays favoured, with over one atom a nm² of its foreign elements on the face, through all the doses (in unlimited growth, the precursor's) of the last cycle, or of most of the last ones where they swing. One usually is after some dose, so a real film may be impure. Growth doesn't count as self-limited where a longer dose of the precursor, or of a co-reactant with Al or Zn, was found to raise the deposit steeply, to several layers. All four functionals put every checked deposition from a halide, a carbonyl or RuO4 too far uphill, by about half of its enthalpy's mean size, so a lack of growth, or etching, may be false even where they agree. This model missed our pass mark against published processes (70% of each outcome right, and temperatures within 50 K, better than guessing their median and 75% in order). So did an earlier version, whose cases guided its changes. It ran at its own doses, on flat faces, and is fitted to no case, but wasn't built blind to any. Growth counted, self-limited or not, at any temperature that the paper tried, unless one foreign solid stayed favoured. The figures are rev-vdW-DF2's. Its new cases are too few for a pass. Of 6 processes that grew the metal, it grew it in 3, but all of those are just old cases with one more dose. In 6 that grew an oxide or a nitride, it grew no metal, but nothing else either. For 7 precursors, its temperatures of decomposition were a mean 219 K from the published ones (42% of the absolute temperature; +162 K with its sign), or 120 K (23%; +40 K) if their carbon can become graphite, against 85 K for guessing their median. Many of the published ones are only upper bounds, and one is disputed. On the old cases, which are no test of the changes, it grew the metal in 19 of the 24 that did (RPBE in 4, and rev-vdW-DF2 in 2 if every adsorbate crowds every other), and wrongly in 3 of the 11 that didn't. It was off by 78 K (16%; +58 K) in 18 lowest reported temperatures of growth, against 47 K for guessing, and by 267 K (50%; +255 K) in 8 of decomposition, or 126 K (24%; +37 K) with graphite, against 86 K. Temperatures outside 50 to 650 °C count as those ends, and without graphite 9 of the 15 precursors didn't decompose below 650 °C. Most of the processes that grew the metal burn the ligands of Ru, Rh or Ir, and none confirms the model's growth from a chloride, or of a silicide or an aluminide. The model also missed our pass mark on published processes for Co, Cu, Ni, Pt, W and four nitrides, with no silicide or aluminide among them. They were listed beforehand, but the model was then changed after runs on closely related cycles, and a few weren't calculated. In rev-vdW-DF2 it grew the metal in 13 of 15 that did (7 if every adsorbate crowds every other, and 4 in RPBE), though two of those were only a Cu precursor's own decomposition. The count stayed at 13 until more of nitrogen's steps were added, which made it 14, but that came after these results had been seen, so the gain is no test. It grew the metal in just 2 of 12 more that had been set aside as poorer tests. It grew a conducting nitride in 2 of 10 that did, and only from 450 °C. Of 28 that gave an oxide, another nitride or nothing, it wrongly grew the conductor in 11 (4 with that crowding), and nothing in 14. With O₂ or O₃ as the only co-reactant, all 12 processes of Co, Cu, Ni and W really gave oxides, but it gave the metal in 7. It was off by a mean 122 K (23% of the absolute temperature; +89 K with its sign) in 11 lowest reported temperatures of growth, most of all on the nitrides, against 79 K for guessing their median. In 11 temperatures of decomposition, many only bounds and none on Cu or Ni, it was off by 264 K (51%; +264 K), or 135 K (26%; +84 K) with graphite, against 66 K. Those figures count as 650 °C the 2 that didn't grow below that, and the 7 that didn't decompose (1 with graphite)."], "members": [{"member": "NiSi(010)", "note": "Perhaps lower in rev-vdW-DF2, r²SCAN+rVV10, optB88-vdW and RPBE. Any metal from the precursor by itself grows at this compound face's rates, though it would soon cover the face, so such growth may be false. As the precursor lands, a ligand already lets go of much of its hold on the metal, so its binding includes that, and its first barriers aren't those of the whole molecule. Whether a search finds such a form is partly chance, and can make similar precursors' binding differ by over 2 eV. The precursor's carbon has no sink in the model's main runs, so any that stays shuts the face, and limits the growth by assumption. A lack of deposition by the precursor alone, or a window's upper end, is therefore no sign that it's stable. In the other limit, if its carbon can also become graphite with no barrier, which may be too easy, the precursor alone still stops up to 650 °C in rev-vdW-DF2. Other residues, or fragments that don't reach bare C, can still shut the face, so that is no sign of stability either. Near or below the simulated amounts of Ni*, DFT's layers rebuild the face or react, so their saturation is unsure, and a real face may go on reacting.", "rev-vdW-DF2": 323.0, "r²SCAN+rVV10": 323.0, "optB88-vdW": 323.0, "RPBE": 323.0}, {"member": "NiSi(111)", "note": "None up to 923 K in RPBE. Perhaps lower in rev-vdW-DF2, r²SCAN+rVV10 and optB88-vdW. Any metal from the precursor by itself grows at this compound face's rates, though it would soon cover the face, so such growth may be false. At 550 to 600 °C in optB88-vdW the deposit rises in step with the precursor's dose, though the precursor alone deposits almost nothing. That run has only the shared steps, and may crowd the precursor's own O, N or Si differently, so either result may be false. As the precursor lands, a ligand already lets go of much of its hold on the metal, so its binding includes that, and its first barriers aren't those of the whole molecule. Whether a search finds such a form is partly chance, and can make similar precursors' binding differ by over 2 eV. The precursor's carbon has no sink in the model's main runs, so any that stays shuts the face, and limits the growth by assumption. A lack of deposition by the precursor alone, or a window's upper end, is therefore no sign that it's stable. Only bare C atoms and chains become graphite, so any other fragments can jam the face, and delay that by over 100 K.", "rev-vdW-DF2": 323.0, "r²SCAN+rVV10": 323.0, "optB88-vdW": 323.0}, {"member": "NiSi₂(111)", "note": "None up to 923 K in RPBE. Any metal from the precursor by itself grows at this compound face's rates, though it would soon cover the face, so such growth may be false. As the precursor lands, a ligand already lets go of much of its hold on the metal, so its binding includes that, and its first barriers aren't those of the whole molecule. Whether a search finds such a form is partly chance, and can make similar precursors' binding differ by over 2 eV. The precursor's carbon has no sink in the model's main runs, so any that stays shuts the face, and limits the growth by assumption. A lack of deposition by the precursor alone, or a window's upper end, is therefore no sign that it's stable. Only bare C atoms and chains become graphite, so any other fragments can jam the face, and delay that by over 100 K."}, {"member": "δ-Ni₂Si(100)", "note": "None up to 923 K in RPBE. Perhaps lower in rev-vdW-DF2, r²SCAN+rVV10 and optB88-vdW. Any metal from the precursor by itself grows at this compound face's rates, though it would soon cover the face, so such growth may be false. The precursor's carbon has no sink in the model's main runs, so any that stays shuts the face, and limits the growth by assumption. A lack of deposition by the precursor alone, or a window's upper end, is therefore no sign that it's stable. In the other limit, if its carbon can also become graphite with no barrier, which may be too easy, the precursor alone first goes on depositing at 200 °C in rev-vdW-DF2. Only bare C atoms and chains become graphite, so any other fragments can jam the face, and delay that by over 100 K.", "rev-vdW-DF2": 323.0, "r²SCAN+rVV10": 323.0, "optB88-vdW": 323.0}]}, {"quantity": "the lowest temperature at which the precursor by itself goes on depositing if its carbon can also become graphite with no barrier, in K", "methods_and_checks": ["Our own mean-field simulations of thermal ALD on one face of the film, every 25 °C from 50 to 650 °C, with rate constants from plane-wave DFT: rev-vdW-DF2's structures and vibrations, and each functional's single points. Doses are 10 Pa of the precursor for 2 s and 100 Pa of each co-reactant for 10 s. optB88-vdW is close kin to rev-vdW-DF2, and RPBE has no dispersion, which can give a molecule a false barrier to landing. The model has only the film's own surface and buries free carbon only where a quantity says so, so it can miss the decomposition that ends a real window. It assumes that by-products never return, so that an uphill cycle can run, that a dose of Si or B limits itself, and that just one layer of a compound film can react in a cycle, and mixes freely. It also assumes that H and a co-reactant's own species don't crowd the precursor's, though in DFT's layers they do. Many windows rest on that, so a note gives rev-vdW-DF2's value with shared crowding where it differs. Each cycle has its own list of steps, whose choice can change a carbon-bearing precursor's growth hundreds of times, and decide whether there is any. A full layer can jam, since a step's products need their whole size in it, which can give a false lack of growth. Growth can be very sensitive to those sizes: making one residue 7% smaller cut one cycle's a hundredfold, and giving fragments that differ only in H their own sizes, in place of one, moved some onsets by over 200 K, in several functionals alike. Growth counts as the film's where it's near its composition, the precursor doesn't go on depositing with its residues, and no one foreign solid stays favoured, with over one atom a nm² of its foreign elements on the face, through all the doses (in unlimited growth, the precursor's) of the last cycle, or of most of the last ones where they swing. One usually is after some dose, so a real film may be impure. Growth doesn't count as self-limited where a longer dose of the precursor, or of a co-reactant with Al or Zn, was found to raise the deposit steeply, to several layers. All four functionals put every checked deposition from a halide, a carbonyl or RuO4 too far uphill, by about half of its enthalpy's mean size, so a lack of growth, or etching, may be false even where they agree. This model missed our pass mark against published processes (70% of each outcome right, and temperatures within 50 K, better than guessing their median and 75% in order). So did an earlier version, whose cases guided its changes. It ran at its own doses, on flat faces, and is fitted to no case, but wasn't built blind to any. Growth counted, self-limited or not, at any temperature that the paper tried, unless one foreign solid stayed favoured. The figures are rev-vdW-DF2's. Its new cases are too few for a pass. Of 6 processes that grew the metal, it grew it in 3, but all of those are just old cases with one more dose. In 6 that grew an oxide or a nitride, it grew no metal, but nothing else either. For 7 precursors, its temperatures of decomposition were a mean 219 K from the published ones (42% of the absolute temperature; +162 K with its sign), or 120 K (23%; +40 K) if their carbon can become graphite, against 85 K for guessing their median. Many of the published ones are only upper bounds, and one is disputed. On the old cases, which are no test of the changes, it grew the metal in 19 of the 24 that did (RPBE in 4, and rev-vdW-DF2 in 2 if every adsorbate crowds every other), and wrongly in 3 of the 11 that didn't. It was off by 78 K (16%; +58 K) in 18 lowest reported temperatures of growth, against 47 K for guessing, and by 267 K (50%; +255 K) in 8 of decomposition, or 126 K (24%; +37 K) with graphite, against 86 K. Temperatures outside 50 to 650 °C count as those ends, and without graphite 9 of the 15 precursors didn't decompose below 650 °C. Most of the processes that grew the metal burn the ligands of Ru, Rh or Ir, and none confirms the model's growth from a chloride, or of a silicide or an aluminide. The model also missed our pass mark on published processes for Co, Cu, Ni, Pt, W and four nitrides, with no silicide or aluminide among them. They were listed beforehand, but the model was then changed after runs on closely related cycles, and a few weren't calculated. In rev-vdW-DF2 it grew the metal in 13 of 15 that did (7 if every adsorbate crowds every other, and 4 in RPBE), though two of those were only a Cu precursor's own decomposition. The count stayed at 13 until more of nitrogen's steps were added, which made it 14, but that came after these results had been seen, so the gain is no test. It grew the metal in just 2 of 12 more that had been set aside as poorer tests. It grew a conducting nitride in 2 of 10 that did, and only from 450 °C. Of 28 that gave an oxide, another nitride or nothing, it wrongly grew the conductor in 11 (4 with that crowding), and nothing in 14. With O₂ or O₃ as the only co-reactant, all 12 processes of Co, Cu, Ni and W really gave oxides, but it gave the metal in 7. It was off by a mean 122 K (23% of the absolute temperature; +89 K with its sign) in 11 lowest reported temperatures of growth, most of all on the nitrides, against 79 K for guessing their median. In 11 temperatures of decomposition, many only bounds and none on Cu or Ni, it was off by 264 K (51%; +264 K), or 135 K (26%; +84 K) with graphite, against 66 K. Those figures count as 650 °C the 2 that didn't grow below that, and the 7 that didn't decompose (1 with graphite)."], "members": [{"member": "NiSi(010)", "note": "No temperature can be given in rev-vdW-DF2, r²SCAN+rVV10, optB88-vdW and RPBE. Any metal from the precursor by itself grows at this compound face's rates, though it would soon cover the face, so such growth may be false. As the precursor lands, a ligand already lets go of much of its hold on the metal, so its binding includes that, and its first barriers aren't those of the whole molecule. Whether a search finds such a form is partly chance, and can make similar precursors' binding differ by over 2 eV. The precursor's carbon has no sink in the model's main runs, so any that stays shuts the face, and limits the growth by assumption. A lack of deposition by the precursor alone, or a window's upper end, is therefore no sign that it's stable. In the other limit, if its carbon can also become graphite with no barrier, which may be too easy, the precursor alone still stops up to 650 °C in rev-vdW-DF2. Other residues, or fragments that don't reach bare C, can still shut the face, so that is no sign of stability either. Near or below the simulated amounts of Ni*, DFT's layers rebuild the face or react, so their saturation is unsure, and a real face may go on reacting."}, {"member": "NiSi(111)", "note": "No temperature can be given in RPBE. Any metal from the precursor by itself grows at this compound face's rates, though it would soon cover the face, so such growth may be false. At 550 to 600 °C in optB88-vdW the deposit rises in step with the precursor's dose, though the precursor alone deposits almost nothing. That run has only the shared steps, and may crowd the precursor's own O, N or Si differently, so either result may be false. As the precursor lands, a ligand already lets go of much of its hold on the metal, so its binding includes that, and its first barriers aren't those of the whole molecule. Whether a search finds such a form is partly chance, and can make similar precursors' binding differ by over 2 eV. The precursor's carbon has no sink in the model's main runs, so any that stays shuts the face, and limits the growth by assumption. A lack of deposition by the precursor alone, or a window's upper end, is therefore no sign that it's stable. Only bare C atoms and chains become graphite, so any other fragments can jam the face, and delay that by over 100 K.", "r²SCAN+rVV10": 698.0, "optB88-vdW": 673.0}, {"member": "NiSi₂(111)", "note": "No temperature can be given in RPBE. With shared crowding, none. Any metal from the precursor by itself grows at this compound face's rates, though it would soon cover the face, so such growth may be false. As the precursor lands, a ligand already lets go of much of its hold on the metal, so its binding includes that, and its first barriers aren't those of the whole molecule. Whether a search finds such a form is partly chance, and can make similar precursors' binding differ by over 2 eV. The precursor's carbon has no sink in the model's main runs, so any that stays shuts the face, and limits the growth by assumption. A lack of deposition by the precursor alone, or a window's upper end, is therefore no sign that it's stable. Only bare C atoms and chains become graphite, so any other fragments can jam the face, and delay that by over 100 K.", "r²SCAN+rVV10": 673.0}, {"member": "δ-Ni₂Si(100)", "note": "No temperature can be given in RPBE. Perhaps lower in optB88-vdW. With shared crowding, 323 K. Any metal from the precursor by itself grows at this compound face's rates, though it would soon cover the face, so such growth may be false. The precursor's carbon has no sink in the model's main runs, so any that stays shuts the face, and limits the growth by assumption. A lack of deposition by the precursor alone, or a window's upper end, is therefore no sign that it's stable. In the other limit, if its carbon can also become graphite with no barrier, which may be too easy, the precursor alone first goes on depositing at 200 °C in rev-vdW-DF2. Only bare C atoms and chains become graphite, so any other fragments can jam the face, and delay that by over 100 K.", "rev-vdW-DF2": 473.0, "r²SCAN+rVV10": 548.0, "optB88-vdW": 323.0}]}, {"quantity": "the width of the film's window of self-limited growth up to 400 °C, in K (25 for each temperature in it)", "methods_and_checks": ["Our own mean-field simulations of thermal ALD on one face of the film, every 25 °C from 50 to 650 °C, with rate constants from plane-wave DFT: rev-vdW-DF2's structures and vibrations, and each functional's single points. Doses are 10 Pa of the precursor for 2 s and 100 Pa of each co-reactant for 10 s. optB88-vdW is close kin to rev-vdW-DF2, and RPBE has no dispersion, which can give a molecule a false barrier to landing. The model has only the film's own surface and buries free carbon only where a quantity says so, so it can miss the decomposition that ends a real window. It assumes that by-products never return, so that an uphill cycle can run, that a dose of Si or B limits itself, and that just one layer of a compound film can react in a cycle, and mixes freely. It also assumes that H and a co-reactant's own species don't crowd the precursor's, though in DFT's layers they do. Many windows rest on that, so a note gives rev-vdW-DF2's value with shared crowding where it differs. Each cycle has its own list of steps, whose choice can change a carbon-bearing precursor's growth hundreds of times, and decide whether there is any. A full layer can jam, since a step's products need their whole size in it, which can give a false lack of growth. Growth can be very sensitive to those sizes: making one residue 7% smaller cut one cycle's a hundredfold, and giving fragments that differ only in H their own sizes, in place of one, moved some onsets by over 200 K, in several functionals alike. Growth counts as the film's where it's near its composition, the precursor doesn't go on depositing with its residues, and no one foreign solid stays favoured, with over one atom a nm² of its foreign elements on the face, through all the doses (in unlimited growth, the precursor's) of the last cycle, or of most of the last ones where they swing. One usually is after some dose, so a real film may be impure. Growth doesn't count as self-limited where a longer dose of the precursor, or of a co-reactant with Al or Zn, was found to raise the deposit steeply, to several layers. All four functionals put every checked deposition from a halide, a carbonyl or RuO4 too far uphill, by about half of its enthalpy's mean size, so a lack of growth, or etching, may be false even where they agree. This model missed our pass mark against published processes (70% of each outcome right, and temperatures within 50 K, better than guessing their median and 75% in order). So did an earlier version, whose cases guided its changes. It ran at its own doses, on flat faces, and is fitted to no case, but wasn't built blind to any. Growth counted, self-limited or not, at any temperature that the paper tried, unless one foreign solid stayed favoured. The figures are rev-vdW-DF2's. Its new cases are too few for a pass. Of 6 processes that grew the metal, it grew it in 3, but all of those are just old cases with one more dose. In 6 that grew an oxide or a nitride, it grew no metal, but nothing else either. For 7 precursors, its temperatures of decomposition were a mean 219 K from the published ones (42% of the absolute temperature; +162 K with its sign), or 120 K (23%; +40 K) if their carbon can become graphite, against 85 K for guessing their median. Many of the published ones are only upper bounds, and one is disputed. On the old cases, which are no test of the changes, it grew the metal in 19 of the 24 that did (RPBE in 4, and rev-vdW-DF2 in 2 if every adsorbate crowds every other), and wrongly in 3 of the 11 that didn't. It was off by 78 K (16%; +58 K) in 18 lowest reported temperatures of growth, against 47 K for guessing, and by 267 K (50%; +255 K) in 8 of decomposition, or 126 K (24%; +37 K) with graphite, against 86 K. Temperatures outside 50 to 650 °C count as those ends, and without graphite 9 of the 15 precursors didn't decompose below 650 °C. Most of the processes that grew the metal burn the ligands of Ru, Rh or Ir, and none confirms the model's growth from a chloride, or of a silicide or an aluminide. The model also missed our pass mark on published processes for Co, Cu, Ni, Pt, W and four nitrides, with no silicide or aluminide among them. They were listed beforehand, but the model was then changed after runs on closely related cycles, and a few weren't calculated. In rev-vdW-DF2 it grew the metal in 13 of 15 that did (7 if every adsorbate crowds every other, and 4 in RPBE), though two of those were only a Cu precursor's own decomposition. The count stayed at 13 until more of nitrogen's steps were added, which made it 14, but that came after these results had been seen, so the gain is no test. It grew the metal in just 2 of 12 more that had been set aside as poorer tests. It grew a conducting nitride in 2 of 10 that did, and only from 450 °C. Of 28 that gave an oxide, another nitride or nothing, it wrongly grew the conductor in 11 (4 with that crowding), and nothing in 14. With O₂ or O₃ as the only co-reactant, all 12 processes of Co, Cu, Ni and W really gave oxides, but it gave the metal in 7. It was off by a mean 122 K (23% of the absolute temperature; +89 K with its sign) in 11 lowest reported temperatures of growth, most of all on the nitrides, against 79 K for guessing their median. In 11 temperatures of decomposition, many only bounds and none on Cu or Ni, it was off by 264 K (51%; +264 K), or 135 K (26%; +84 K) with graphite, against 66 K. Those figures count as 650 °C the 2 that didn't grow below that, and the 7 that didn't decompose (1 with graphite)."], "members": [{"member": "NiSi(010)", "note": "Any metal from the precursor by itself grows at this compound face's rates, though it would soon cover the face, so such growth may be false. As the precursor lands, a ligand already lets go of much of its hold on the metal, so its binding includes that, and its first barriers aren't those of the whole molecule. Whether a search finds such a form is partly chance, and can make similar precursors' binding differ by over 2 eV. The precursor's carbon has no sink in the model's main runs, so any that stays shuts the face, and limits the growth by assumption. A lack of deposition by the precursor alone, or a window's upper end, is therefore no sign that it's stable. In the other limit, if its carbon can also become graphite with no barrier, which may be too easy, the precursor alone still stops up to 650 °C in rev-vdW-DF2. Other residues, or fragments that don't reach bare C, can still shut the face, so that is no sign of stability either. At 275 °C in optB88-vdW the cycles don't settle, but swing, and their mean is given. Such swings need the model's uniform layer, and may not be real. Near or below the simulated amounts of Ni*, DFT's layers rebuild the face or react, so their saturation is unsure, and a real face may go on reacting.", "rev-vdW-DF2": 0.0, "r²SCAN+rVV10": 0.0, "optB88-vdW": 0.0, "RPBE": 0.0}, {"member": "NiSi(111)", "note": "Any metal from the precursor by itself grows at this compound face's rates, though it would soon cover the face, so such growth may be false. At 550 to 600 °C in optB88-vdW the deposit rises in step with the precursor's dose, though the precursor alone deposits almost nothing. That run has only the shared steps, and may crowd the precursor's own O, N or Si differently, so either result may be false. As the precursor lands, a ligand already lets go of much of its hold on the metal, so its binding includes that, and its first barriers aren't those of the whole molecule. Whether a search finds such a form is partly chance, and can make similar precursors' binding differ by over 2 eV. The precursor's carbon has no sink in the model's main runs, so any that stays shuts the face, and limits the growth by assumption. A lack of deposition by the precursor alone, or a window's upper end, is therefore no sign that it's stable. Only bare C atoms and chains become graphite, so any other fragments can jam the face, and delay that by over 100 K.", "rev-vdW-DF2": 0.0, "r²SCAN+rVV10": 0.0, "optB88-vdW": 0.0, "RPBE": 0.0}, {"member": "NiSi₂(111)", "note": "Any metal from the precursor by itself grows at this compound face's rates, though it would soon cover the face, so such growth may be false. As the precursor lands, a ligand already lets go of much of its hold on the metal, so its binding includes that, and its first barriers aren't those of the whole molecule. Whether a search finds such a form is partly chance, and can make similar precursors' binding differ by over 2 eV. The precursor's carbon has no sink in the model's main runs, so any that stays shuts the face, and limits the growth by assumption. A lack of deposition by the precursor alone, or a window's upper end, is therefore no sign that it's stable. Only bare C atoms and chains become graphite, so any other fragments can jam the face, and delay that by over 100 K. At 350 °C in r²SCAN+rVV10, where no growth is given, Ni starts to deposit within 200 more cycles, though perhaps not as the pure film. A functional was run so long at one temperature at most, so growth may start late at others too.", "rev-vdW-DF2": 0.0, "r²SCAN+rVV10": 0.0, "optB88-vdW": 0.0, "RPBE": 0.0}, {"member": "δ-Ni₂Si(100)", "note": "Any metal from the precursor by itself grows at this compound face's rates, though it would soon cover the face, so such growth may be false. The precursor's carbon has no sink in the model's main runs, so any that stays shuts the face, and limits the growth by assumption. A lack of deposition by the precursor alone, or a window's upper end, is therefore no sign that it's stable. In the other limit, if its carbon can also become graphite with no barrier, which may be too easy, the precursor alone first goes on depositing at 200 °C in rev-vdW-DF2. Only bare C atoms and chains become graphite, so any other fragments can jam the face, and delay that by over 100 K.", "rev-vdW-DF2": 0.0, "r²SCAN+rVV10": 0.0, "optB88-vdW": 0.0, "RPBE": 0.0}], "agreement": {"margin": 25.0, "all methods but RPBE": {"on_each_member's_sign": {"agree": 0, "disagree": 0, "too_close_to_tell": 4}, "on_each_pair's_order": {"agree": 0, "disagree": 0, "too_close_to_tell": 6}}, "all methods": {"on_each_member's_sign": {"agree": 0, "disagree": 0, "too_close_to_tell": 4}, "on_each_pair's_order": {"agree": 0, "disagree": 0, "too_close_to_tell": 6}}, "r²SCAN+rVV10 against rev-vdW-DF2": {"on_each_member's_sign": {"agree": 0, "disagree": 0, "too_close_to_tell": 4}, "on_each_pair's_order": {"agree": 0, "disagree": 0, "too_close_to_tell": 6}, "mean_difference": 0.0, "mean_absolute_difference_as_percent_of_the_mean_size": null, "mean_absolute_difference_in_changes_between_members_as_percent_of_their_mean_size": null}, "optB88-vdW against rev-vdW-DF2": {"on_each_member's_sign": {"agree": 0, "disagree": 0, "too_close_to_tell": 4}, "on_each_pair's_order": {"agree": 0, "disagree": 0, "too_close_to_tell": 6}, "mean_difference": 0.0, "mean_absolute_difference_as_percent_of_the_mean_size": null, "mean_absolute_difference_in_changes_between_members_as_percent_of_their_mean_size": null}, "RPBE against rev-vdW-DF2": {"on_each_member's_sign": {"agree": 0, "disagree": 0, "too_close_to_tell": 4}, "on_each_pair's_order": {"agree": 0, "disagree": 0, "too_close_to_tell": 6}, "mean_difference": 0.0, "mean_absolute_difference_as_percent_of_the_mean_size": null, "mean_absolute_difference_in_changes_between_members_as_percent_of_their_mean_size": null}}}]}